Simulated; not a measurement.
{"material": "Fm-3m PbSe(100) on I4/mmm Sr₃Ti₂O₇(001)", "family": "junctions of semiconductors and insulators", "design": {"substrate": "Sr3Ti2O7", "film": "PbSe", "fit": 1}, "method": "One abrupt interface between two stoichiometric slabs in vacuum, at 0 K, with the film strained to the substrate. Indices are on the axes of each space group's standard setting. Each crystal was relaxed beforehand in r²SCAN+rVV10 in VASP. The learned potential PET-MAD ranked its faces and endings, and with D3 chose the arrangement, and but for magnetic metals and some other magnets set the film's thinning and inner displacements and each slab's far face, which DFT holds as they are. r²SCAN+rVV10 in our DFT code (PAW, 480 eV, dipole correction) relaxed up to 6 Å on each side of the interface, and the same atoms of each slab alone, for up to three pairs of endings. The values are those of the pair with the highest work of separation less the cost of its two cuts, which is the potential's less what the bare slabs gain in DFT. Band edges are those of the unstrained bulk crystals in HSE06, plus any spin–orbit shift, lined up by the atoms' potentials in each slab's middle, and followed to the interface along any field there. The spin–orbit shifts of PbSe are HSE06's own, on that build. They're how far the whole zone's edges move, against the mean potential, when the coupling is turned on. The spin–orbit shifts of Sr₃Ti₂O₇ are from r²SCAN in VASP.", "check_against_measurements": {"summary": "The valence offsets were compared with published measurements on 103 pairs, whatever face was measured, and the conduction offsets on 40, many of them derived from measured gaps. They were 0.91 and 0.93 eV off (root mean square). Half of the valence offsets were within 0.38 eV, but 19 missed by over 1 eV, and the worst by 3.9 eV. Sorted afterwards, those with a face that is said to be made neutral by a partly filled plane, or with a warning of a field, did no better than predicting no change, and those with a gap of over 6 eV were about 1.2 eV off. The work and the dipole are unchecked. About a fifth of the library was added after this comparison: most of its magnets, ordered alloys and semimetals, every crystal of over 24 atoms, and those with Pr, Nd or a noble gas.", "properties": {"valence offset": {"bar": "missed, with a mean error in a change of 0.92 eV, against a bar of 0.35 and 1.76 for predicting no change", "least_change_taken_as_resolved": "0.95 eV"}, "conduction offset": {"bar": "missed, with a mean error in a change of 0.70 eV, against a bar of 0.35 and 1.42 for predicting no change", "least_change_taken_as_resolved": "0.95 eV"}}}, "known_limit": "Our DFT code often warns that a k-mesh, which is shifted off Γ, lacks the crystal's symmetry. For 107 bulk crystals with that warning, the HSE06 gaps were within 0.1 eV of VASP's. Its effect on the slabs is untested.", "warnings": ["Nothing tests how far the two crystals would react in time, or whether this interface could be grown. Other faces, endings or oxygen contents can give very different values."], "caution": "Some of these results are doubtful; see the notes after them.", "substrate": {"formula": "Sr3Ti2O7", "space_group": "I4/mmm", "lattice_lengths_A": [3.896, 3.896, 20.329], "face": "(001)", "cells_in_the_ending": 1, "outer_planes_before_relaxing": "SrO, TiO₂ at 2.0 Å", "on_the_relaxed_bare_face": "each element's outermost atom lies at a depth of 0.0 Å for O, 0.2 Å for Sr and 1.9 Å for Ti", "hse06_gap_eV": 3.45, "r2scan_rvv10_gap_without_spin_orbit_coupling_eV": 2.35, "spin_orbit_coupling_included": true, "bare_ionisation_energy_eV": 4.75, "bare_electron_affinity_eV": 1.3}, "film": {"formula": "PbSe", "space_group": "Fm-3m", "lattice_lengths_A": [6.145, 6.145, 6.145], "face": "(100)", "cells_in_the_ending": 1, "outer_planes_before_relaxing": "PbSe, PbSe at 3.1 Å", "on_the_relaxed_bare_face": "each element's outermost atom lies at a depth of 0.0 Å for Se and 0.0 Å for Pb", "note": "The lattice lengths are the unstrained crystal's, and the bare levels the strained film's.", "hse06_gap_eV": 0.15, "r2scan_rvv10_gap_without_spin_orbit_coupling_eV": 0.57, "spin_orbit_coupling_included": true, "bare_ionisation_energy_eV": 4.52, "bare_electron_affinity_eV": 4.36}, "fit": "4 cells of PbSe(100) on 5 of Sr₃Ti₂O₇(001), with [01-1] along [2-10], in 75.9 Å² and 184 atoms; the film is strained by +0.2% and +0.2% in the plane and +0.2% along its normal", "values": {"valence_offset_eV": 1.61, "conduction_offset_eV": -1.69, "work_of_separation_J_per_m2": 0.54, "shortest_distance_across_A": 2.27, "interface_dipole_eV": 1.38, "alignment": "straddling (type I), with the lower conduction edge in PbSe and the higher valence edge in PbSe"}, "standard_errors": {}, "definitions": {"valence_offset_eV": "The film's valence edge less the substrate's.", "conduction_offset_eV": "The film's conduction edge less the substrate's.", "work_of_separation_J_per_m2": "The energy to part the interface into two relaxed slabs, with the film still strained.", "shortest_distance_across_A": "The shortest distance between an atom of the substrate and one of the film.", "interface_dipole_eV": "How far joining raises the film's levels against the substrate's, from where a common vacuum level puts them."}, "search": ["the learned potential PET-MAD, with D3's dispersion, relaxed 32 placings, and has a work of separation of 0.60 J/m² for this one", "Sr₃Ti₂O₇ ends, before relaxing and in one cell of its face, in SrO, TiO₂ at 2.0 Å", "PbSe ends, before relaxing and in one cell of its face, in PbSe, PbSe at 3.1 Å"], "other_endings": [], "bonding": "shortest distance across 2.27 Å (Pb–O, the film's atom first); contacts within 1.17 times their covalent radii and 0.7 Å of both atoms' shortest: Pb–O 1.3 per nm² at 2.27 Å, Se–Sr 5.3 per nm² at 3.37–3.44 Å, Pb–Sr 6.6 per nm² at 3.45–3.87 Å", "structure": {"cell_A": [[3.896, 7.792, 0.0], [-7.792, 3.896, 0.0], [0.0, 0.0, 56.0]], "symbols": "O Sr Ti O O Sr O O O Ti Sr O O Sr Ti O O Sr O O O Ti Sr O O Sr Ti O O Sr O O O Ti Sr O O Sr Ti O O Sr O O O Ti Sr O O Sr Ti O O Sr O O O Ti Sr O O Sr Ti O O Sr O O O Ti Sr O O Sr Ti O O Sr O O O Ti Sr O O Sr Ti O O Sr O O O Ti Sr O O Sr Ti O O Sr O O O Ti Sr O O Sr Ti O O Sr O O O Ti Sr O Pb Se Pb Se Pb Se Pb Se Pb Se Pb Se Pb Se Pb Se Pb Se Pb Se Pb Se Pb Se Pb Se Pb Se Pb Se Pb Se Pb Se Pb Se Pb Se Pb Se Pb Se Pb Se Pb Se Pb Se Pb Se Pb Se Pb Se Pb Se Pb Se Pb Se Pb Se Pb Se", "substrate_atoms": 120, "positions_from_the_learned_potential_A": [[-0.0, 7.79, 6.78], [-1.94, 5.85, 6.98], [-3.89, 3.9, 8.69], [-0.0, 5.84, 8.73], [-1.95, 7.79, 8.73], [-1.94, 5.85, 10.71], [-3.9, 3.89, 10.7], [-3.9, 5.84, 12.64], [-1.95, 3.9, 12.64], [-3.9, 3.9, 12.67], [-1.95, 5.84, 14.43], [-3.9, 3.9, 14.62], [-1.95, 5.84, 16.91], [-3.9, 3.9, 17.1], [-1.95, 5.84, 18.87], [-1.95, 7.79, 18.89], [-0.0, 5.84, 18.89], [-3.87, 3.86, 20.84], [-1.97, 5.84, 20.83], [-1.95, 3.9, 22.74], [-3.92, 5.84, 22.89], [-1.95, 5.82, 22.86], [-3.93, 3.85, 24.62], [-1.87, 5.77, 24.73], [-3.9, 3.89, 6.78], [-1.94, 9.74, 6.98], [-3.89, 7.79, 8.69], [-0.0, 9.74, 8.73], [-5.85, 3.89, 8.73], [-1.94, 9.74, 10.71], [-3.9, 7.79, 10.7], [-3.9, 9.74, 12.64], [-1.95, 7.79, 12.64], [-3.9, 7.79, 12.67], [-1.95, 9.74, 14.43], [-3.9, 7.79, 14.62], [-1.95, 9.74, 16.91], [-3.9, 7.79, 17.1], [-1.95, 9.74, 18.87], [-5.84, 3.9, 18.89], [-0.0, 9.74, 18.89], [-3.86, 7.82, 20.84], [-1.95, 9.76, 20.82], [-1.95, 7.77, 22.78], [-3.89, 9.74, 22.74], [-1.96, 9.73, 22.86], [-3.86, 7.78, 24.62], [-1.99, 9.67, 24.72], [-3.9, 7.79, 6.78], [-5.84, 5.85, 6.98], [-7.79, 3.9, 8.69], [-3.9, 5.84, 8.73], [1.95, 3.89, 8.73], [-5.84, 5.85, 10.71], [3.89, 7.79, 10.7], [0.0, 1.95, 12.64], [-5.84, 3.9, 12.64], [0.0, 0.0, 12.67], [-5.84, 5.84, 14.43], [-7.79, 3.9, 14.62], [-5.84, 5.84, 16.91], [0.0, 0.0, 17.1], [-5.84, 5.84, 18.87], [1.95, 3.9, 18.89], [-3.9, 5.84, 18.89], [3.86, 7.76, 20.84], [-5.84, 5.84, 20.9], [-5.85, 3.92, 22.9], [0.02, 1.96, 22.89], [-5.85, 5.85, 22.76], [-0.04, 0.03, 24.61], [-5.85, 5.88, 25.05], [3.89, 7.79, 6.78], [1.96, 5.85, 6.98], [0.01, 3.9, 8.69], [-3.9, 9.74, 8.73], [1.95, 7.79, 8.73], [1.95, 5.85, 10.71], [-0.0, 3.89, 10.7], [0.0, 5.84, 12.64], [-5.84, 7.79, 12.64], [0.0, 3.9, 12.67], [1.95, 5.84, 14.43], [0.0, 3.9, 14.62], [1.95, 5.84, 16.91], [0.0, 3.9, 17.1], [1.95, 5.84, 18.87], [1.95, 7.79, 18.89], [-3.9, 9.74, 18.89], [-0.03, 3.93, 20.84], [1.95, 5.82, 20.82], [-5.83, 7.77, 22.88], [0.02, 5.84, 22.78], [1.97, 5.84, 22.85], [0.01, 3.92, 24.61], [2.02, 5.93, 24.71], [-0.0, 3.89, 6.78], [-1.94, 1.95, 6.98], [0.01, 7.79, 8.69], [-0.0, 1.95, 8.73], [-1.95, 3.89, 8.73], [-1.94, 1.95, 10.71], [-0.0, 7.79, 10.7], [-3.9, 1.95, 12.64], [1.95, 7.79, 12.64], [0.0, 7.79, 12.67], [-1.95, 1.95, 14.43], [0.0, 7.79, 14.62], [-1.95, 1.95, 16.91], [0.0, 7.79, 17.1], [-1.95, 1.95, 18.87], [-1.95, 3.9, 18.89], [-0.0, 1.95, 18.89], [-0.0, 7.79, 20.84], [-1.92, 1.95, 20.82], [1.95, 7.81, 22.77], [-0.01, 9.74, 22.76], [-1.96, 1.96, 22.85], [0.0, 7.77, 24.54], [-2.03, 2.0, 24.71], [-1.01, 1.15, 49.2], [-0.02, 7.94, 49.22], [-0.02, 7.96, 46.33], [-0.99, 1.13, 46.32], [-1.0, 1.14, 43.12], [-0.02, 7.96, 43.12], [-0.02, 7.96, 40.04], [-1.0, 1.14, 40.04], [-1.0, 1.14, 36.96], [-0.02, 7.96, 36.96], [-0.02, 7.96, 33.89], [-1.0, 1.14, 33.89], [-0.92, 1.14, 30.7], [-0.01, 7.95, 30.72], [-0.02, 8.0, 27.97], [-0.96, 1.05, 27.74], [0.94, 5.05, 49.2], [-1.97, 4.05, 49.22], [-1.97, 4.06, 46.33], [0.95, 5.03, 46.32], [0.95, 5.04, 43.12], [-1.97, 4.06, 43.12], [-1.97, 4.06, 40.04], [0.95, 5.04, 40.04], [0.95, 5.04, 36.96], [-1.97, 4.06, 36.96], [-1.97, 4.06, 33.89], [0.95, 5.04, 33.89], [0.95, 4.95, 30.7], [-1.97, 4.04, 30.68], [-1.97, 4.17, 27.84], [0.91, 5.01, 27.74], [-4.91, 3.1, 49.2], [-3.92, 9.89, 49.22], [-3.92, 9.9, 46.33], [-4.89, 3.08, 46.32], [-4.89, 3.09, 43.12], [-3.92, 9.91, 43.12], [-3.92, 9.91, 40.04], [-4.89, 3.09, 40.04], [-4.89, 3.09, 36.96], [-3.92, 9.91, 36.96], [-3.92, 9.91, 33.89], [-4.89, 3.09, 33.89], [-4.9, 3.16, 30.72], [-3.92, 9.88, 30.69], [-3.95, 9.9, 27.86], [-4.88, 3.08, 27.76], [-2.96, 7.0, 49.2], [-5.86, 5.99, 49.22], [-5.87, 6.01, 46.33], [-2.94, 6.97, 46.32], [-2.94, 6.99, 43.12], [-5.87, 6.01, 43.12], [-5.87, 6.01, 40.04], [-2.94, 6.99, 40.04], [-2.94, 6.99, 36.96], [-5.87, 6.01, 36.96], [-5.87, 6.01, 33.89], [-2.94, 6.99, 33.89], [-3.02, 6.96, 30.73], [-5.86, 6.0, 30.82], [-5.87, 5.94, 27.35], [-2.93, 6.96, 27.76]], "relaxed_positions_A": [[-0.0, 7.79, 6.78], [-1.94, 5.85, 6.98], [-3.89, 3.9, 8.69], [-0.0, 5.84, 8.73], [-1.95, 7.79, 8.73], [-1.94, 5.85, 10.71], [-3.9, 3.89, 10.7], [-3.9, 5.84, 12.64], [-1.95, 3.9, 12.64], [-3.9, 3.9, 12.67], [-1.95, 5.84, 14.43], [-3.9, 3.9, 14.62], [-1.95, 5.84, 16.91], [-3.9, 3.9, 17.1], [-1.95, 5.84, 18.87], [-1.95, 7.79, 18.89], [0.0, 5.84, 18.89], [-3.87, 3.86, 20.84], [-1.97, 5.84, 20.83], [-1.95, 3.9, 22.74], [-3.92, 5.83, 22.9], [-1.95, 5.82, 22.86], [-3.93, 3.85, 24.63], [-1.88, 5.76, 24.73], [-3.9, 3.89, 6.78], [-1.94, 9.74, 6.98], [-3.89, 7.79, 8.69], [-0.0, 9.74, 8.73], [-5.85, 3.89, 8.73], [-1.94, 9.74, 10.71], [-3.9, 7.79, 10.7], [-3.9, 9.74, 12.64], [-1.95, 7.79, 12.64], [-3.9, 7.79, 12.67], [-1.95, 9.74, 14.43], [-3.9, 7.79, 14.62], [-1.95, 9.74, 16.91], [-3.9, 7.79, 17.1], [-1.95, 9.74, 18.87], [-5.84, 3.9, 18.89], [0.0, 9.74, 18.89], [-3.86, 7.82, 20.84], [-1.95, 9.77, 20.83], [-1.95, 7.78, 22.79], [-3.89, 9.74, 22.74], [-1.96, 9.73, 22.86], [-3.85, 7.78, 24.63], [-2.0, 9.67, 24.72], [-3.9, 7.79, 6.78], [-5.84, 5.85, 6.98], [-7.79, 3.9, 8.69], [-3.9, 5.84, 8.73], [1.95, 3.89, 8.73], [-5.84, 5.85, 10.71], [3.89, 7.79, 10.7], [0.0, 1.95, 12.64], [-5.84, 3.9, 12.64], [0.0, 0.0, 12.67], [-5.84, 5.84, 14.43], [-7.79, 3.9, 14.62], [-5.84, 5.84, 16.91], [0.0, 0.0, 17.1], [-5.84, 5.84, 18.87], [1.95, 3.9, 18.89], [-3.9, 5.84, 18.89], [3.86, 7.76, 20.84], [-5.84, 5.84, 20.9], [-5.86, 3.92, 22.9], [0.02, 1.96, 22.89], [-5.84, 5.85, 22.75], [-0.04, 0.04, 24.62], [-5.86, 5.87, 25.09], [3.89, 7.79, 6.78], [1.96, 5.85, 6.98], [0.01, 3.9, 8.69], [-3.9, 9.74, 8.73], [1.95, 7.79, 8.73], [1.95, 5.85, 10.71], [-0.0, 3.89, 10.7], [0.0, 5.84, 12.64], [-5.84, 7.79, 12.64], [0.0, 3.9, 12.67], [1.95, 5.84, 14.43], [0.0, 3.9, 14.62], [1.95, 5.84, 16.91], [0.0, 3.9, 17.1], [1.95, 5.84, 18.87], [1.95, 7.79, 18.89], [-3.9, 9.74, 18.89], [-0.03, 3.93, 20.84], [1.95, 5.82, 20.83], [-5.83, 7.77, 22.88], [0.01, 5.84, 22.79], [1.97, 5.85, 22.86], [0.02, 3.93, 24.62], [2.03, 5.92, 24.72], [-0.0, 3.89, 6.78], [-1.94, 1.95, 6.98], [0.01, 7.79, 8.69], [-0.0, 1.95, 8.73], [-1.95, 3.89, 8.73], [-1.94, 1.95, 10.71], [-0.0, 7.79, 10.7], [-3.9, 1.95, 12.64], [1.95, 7.79, 12.64], [0.0, 7.79, 12.67], [-1.95, 1.95, 14.43], [0.0, 7.79, 14.62], [-1.95, 1.95, 16.91], [0.0, 7.79, 17.1], [-1.95, 1.95, 18.87], [-1.95, 3.9, 18.89], [0.0, 1.95, 18.89], [-0.0, 7.79, 20.84], [-1.92, 1.95, 20.82], [1.95, 7.8, 22.77], [-0.01, 9.74, 22.77], [-1.96, 1.96, 22.85], [0.0, 7.78, 24.54], [-2.03, 2.0, 24.71], [-1.01, 1.14, 49.18], [-0.02, 7.93, 49.2], [-0.02, 7.94, 46.31], [-0.99, 1.12, 46.3], [-1.0, 1.13, 43.1], [-0.02, 7.95, 43.1], [-0.02, 7.95, 40.03], [-1.0, 1.13, 40.03], [-1.0, 1.13, 36.95], [-0.02, 7.95, 36.95], [-0.02, 7.95, 33.87], [-1.0, 1.13, 33.87], [-0.92, 1.15, 30.71], [-0.02, 7.95, 30.76], [-0.01, 7.99, 27.99], [-0.97, 1.06, 27.76], [0.94, 5.03, 49.18], [-1.97, 4.03, 49.2], [-1.97, 4.05, 46.31], [0.96, 5.01, 46.3], [0.95, 5.02, 43.1], [-1.97, 4.05, 43.1], [-1.97, 4.05, 40.03], [0.95, 5.02, 40.03], [0.95, 5.02, 36.95], [-1.97, 4.05, 36.95], [-1.97, 4.05, 33.87], [0.95, 5.02, 33.87], [0.96, 4.95, 30.71], [-1.97, 4.05, 30.7], [-1.97, 4.17, 27.85], [0.91, 5.02, 27.76], [-4.91, 3.09, 49.18], [-3.91, 9.88, 49.2], [-3.92, 9.89, 46.31], [-4.89, 3.07, 46.3], [-4.89, 3.08, 43.1], [-3.92, 9.89, 43.1], [-3.92, 9.89, 40.03], [-4.89, 3.08, 40.03], [-4.89, 3.08, 36.95], [-3.92, 9.89, 36.95], [-3.92, 9.89, 33.87], [-4.89, 3.08, 33.87], [-4.9, 3.16, 30.73], [-3.92, 9.89, 30.71], [-3.96, 9.9, 27.86], [-4.87, 3.08, 27.77], [-2.96, 6.98, 49.18], [-5.86, 5.98, 49.2], [-5.87, 5.99, 46.31], [-2.94, 6.96, 46.3], [-2.94, 6.97, 43.1], [-5.87, 6.0, 43.1], [-5.87, 6.0, 40.03], [-2.94, 6.97, 40.03], [-2.94, 6.97, 36.95], [-5.87, 6.0, 36.95], [-5.87, 6.0, 33.87], [-2.94, 6.97, 33.87], [-3.01, 6.97, 30.74], [-5.86, 6.0, 30.84], [-5.87, 5.94, 27.36], [-2.94, 6.99, 27.78]], "largest_force_eV_per_A": 0.008}, "notes_on_the_results": {"warnings": ["Spin–orbit coupling may close or invert PbSe's gap, so its edges may be out by a few tenths of an eV.", "The comparison with measurements had no search of the whole zone, and took every spin–orbit shift from r²SCAN, so it doesn't test how the edges of PbSe are found here."]}, "run_times": ["structure search with the learned potential PET-MAD and D3 (184 atoms): 394 s on 16 vCPUs (AMD EPYC).", "r²SCAN+rVV10 potentials and edges of a bulk crystal in our DFT code, 2 runs (2 to 12 atoms): 4 to 9 s each on 16 vCPUs (AMD EPYC).", "HSE06 band edges of a bulk crystal in our DFT code, 2 runs (2 to 12 atoms): 6 to 14 s each on 16 vCPUs (AMD EPYC).", "r²SCAN+rVV10 relaxation of a slab in our DFT code, 3 runs (64 to 184 atoms): 67 to 968 s each on 16 vCPUs (AMD EPYC, Intel Xeon).", "r²SCAN+rVV10 single point of a slab in our DFT code (184 atoms): 510 s on 60 vCPUs (Intel Xeon).", "r²SCAN+rVV10 single point of a slab in our DFT code, 2 runs (64 to 120 atoms): 106 to 147 s each on 16 vCPUs (AMD EPYC).", "HSE06 band edges of Sr₃Ti₂O₇, at listed points and over the zone, in our DFT code (12 atoms): 17 s on 16 vCPUs (AMD EPYC).", "HSE06 band edges of PbSe, at listed points and over the zone, in our DFT code (2 atoms): 9 s on 16 vCPUs (Intel Xeon).", "HSE06 band edges of PbSe over the zone, without and with spin–orbit coupling, each started from r²SCAN, in our DFT code (2 atoms): 41 s on 16 vCPUs (Intel Xeon)."]}